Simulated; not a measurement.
{"material": "amorphous As₂₁S₇₉", "family": "chalcogenide glasses", "design": {"Ge": 0, "As": 21, "Sb": 0, "Si": 0, "Ga": 0, "chalcogens": {"S": 100}}, "nominal_atomic_percent": {"As": 21, "S": 79.0}, "method": "One small cell of this glass, which a learned potential quenched from the melt. r²SCAN-D3 in the DFT code relaxed the atoms without spin, in a cell whose volume the potential had set, and HSE06 was run on the result. A gap lies between a cell's highest filled and lowest empty levels at Γ. The gap without tail states leaves about four orbitals per hundred atoms out of each band. The formation energy is from the elements' crystals, with no correction. The quench is many orders of magnitude faster than any real melt's, and the glass has no hydrogen or pores, so a deposited film may be denser or lighter. This composition may crystallise or unmix when it is really melted. In tests r²SCAN-D3 lowered the potential's resting cells by 20 to 75 meV/atom, so the potential's structures are approximate.", "check_against_measurements": "None of these values has been checked against measurements.", "atoms_in_the_cell": {"As": 16, "S": 61}, "shows_crystalline_order": false, "formation_energy_ev_per_atom": 0.011, "r2scan_gap_ev": 0.988, "r2scan_gap_without_tail_states_ev": 2.077, "hse06_gap_ev": 1.48, "hse06_gap_without_tail_states_ev": 2.751, "relaxation": {"converged": true, "steps": 55, "energy_change_ev": -3.385, "largest_force_left_ev_per_angstrom": 0.05}, "structure_from_the_learned_potential": {"cubic_cell_side_angstrom": 12.839, "positions_angstrom": {"As": [[5.16, 3.422, 12.209], [4.037, 0.505, 2.18], [1.428, 10.768, 10.545], [3.405, 0.913, 10.191], [5.444, 12.836, 6.911], [9.268, 7.395, 6.027], [1.06, 0.81, 3.746], [1.946, 9.5, 1.008], [6.571, 10.11, 8.837], [5.547, 2.72, 4.569], [10.741, 0.095, 4.989], [8.139, 6.388, 11.043], [1.587, 7.157, 5.3], [3.487, 3.89, 8.662], [6.025, 4.926, 7.227], [4.581, 6.463, 3.774]], "S": [[6.742, 7.222, 3.767], [3.877, 4.677, 6.518], [1.448, 0.14, 10.989], [8.155, 9.766, 11.72], [9.367, 2.941, 0.879], [8.215, 11.099, 1.839], [4.469, 7.395, 1.657], [0.848, 8.113, 7.241], [4.944, 10.671, 7.399], [8.959, 9.737, 3.232], [6.99, 7.6, 5.789], [2.092, 7.22, 8.624], [10.669, 6.05, 8.688], [9.297, 1.389, 7.72], [7.056, 12.426, 5.323], [10.193, 2.063, 6.003], [0.889, 3.91, 2.372], [7.222, 3.737, 5.631], [12.076, 4.548, 8.298], [6.295, 1.454, 12.652], [3.436, 11.206, 4.673], [4.381, 11.167, 2.834], [0.792, 8.88, 4.038], [9.222, 5.509, 7.332], [4.257, 3.657, 1.466], [12.445, 5.405, 3.06], [11.705, 9.152, 4.774], [10.979, 10.234, 3.16], [12.414, 10.612, 11.895], [3.732, 8.107, 5.055], [0.451, 4.665, 9.942], [9.292, 6.237, 1.357], [5.786, 7.265, 8.67], [10.029, 3.754, 11.943], [12.57, 12.534, 6.341], [11.741, 1.2, 3.255], [12.377, 5.413, 5.042], [5.686, 3.33, 8.816], [5.984, 3.837, 2.583], [3.637, 0.213, 5.482], [1.838, 0.364, 1.65], [6.861, 12.15, 9.843], [8.33, 10.409, 7.32], [3.069, 9.986, 11.91], [6.855, 0.965, 3.83], [0.889, 6.663, 10.195], [4.866, 0.041, 0.088], [8.345, 4.095, 10.833], [9.29, 4.424, 2.303], [10.871, 0.826, 8.914], [12.786, 8.905, 0.108], [7.017, 10.004, 0.6], [9.474, 8.794, 7.834], [2.647, 1.834, 8.23], [2.469, 7.279, 1.207], [11.612, 11.944, 8.069], [5.894, 6.65, 10.571], [7.49, 6.353, 0.393], [1.79, 3.039, 3.957], [3.117, 2.798, 11.466], [8.473, 11.665, 11.04]]}}, "structure_relaxed_by_dft": {"cubic_cell_side_angstrom": 12.839, "positions_angstrom": {"As": [[5.292, 3.192, 12.392], [3.824, 0.404, 2.35], [1.454, 10.965, 10.273], [3.127, 1.184, 10.226], [5.025, 12.763, 7.472], [8.755, 7.245, 5.665], [0.958, 0.841, 3.929], [2.416, 9.384, 0.559], [7.011, 10.015, 8.359], [5.663, 2.99, 4.601], [10.869, 12.276, 5.194], [8.293, 6.276, 11.229], [1.304, 7.3, 5.422], [3.574, 4.203, 8.941], [6.149, 5.0, 7.647], [4.343, 6.889, 3.753]], "S": [[5.934, 8.413, 4.405], [4.034, 4.958, 6.804], [1.223, 0.281, 11.044], [8.574, 9.752, 11.837], [10.881, 2.738, 12.702], [8.218, 11.347, 1.878], [4.914, 7.501, 1.614], [1.434, 9.003, 6.949], [5.0, 10.504, 7.502], [9.025, 9.94, 3.099], [6.592, 7.684, 6.215], [2.742, 8.101, 8.262], [10.565, 6.633, 8.663], [9.473, 1.402, 8.101], [6.926, 0.496, 6.269], [9.958, 1.633, 6.108], [12.304, 3.833, 3.061], [7.313, 3.968, 5.64], [12.393, 5.894, 7.852], [6.101, 1.072, 12.821], [3.149, 11.196, 4.868], [4.356, 11.184, 3.21], [12.098, 7.773, 4.589], [9.223, 5.77, 7.451], [4.409, 3.796, 1.581], [11.249, 4.395, 4.823], [12.222, 9.688, 3.711], [10.902, 9.516, 2.199], [12.608, 10.447, 11.812], [2.488, 8.189, 3.729], [0.77, 5.647, 9.43], [9.811, 5.435, 1.405], [5.381, 6.866, 9.433], [10.496, 3.699, 10.79], [12.698, 12.163, 6.502], [11.597, 0.594, 3.424], [11.604, 2.975, 6.176], [5.631, 3.209, 8.999], [6.138, 4.111, 2.667], [3.384, 0.12, 5.903], [1.609, 0.14, 1.898], [7.124, 11.85, 9.752], [8.321, 10.594, 6.545], [3.191, 10.068, 11.33], [6.633, 0.861, 4.299], [1.612, 7.517, 9.857], [4.492, 12.693, 0.26], [8.512, 3.991, 10.719], [9.433, 3.366, 1.075], [11.268, 0.856, 8.998], [0.379, 8.701, 12.637], [7.21, 10.289, 0.419], [9.701, 9.1, 6.685], [2.252, 2.345, 8.484], [3.258, 7.265, 0.459], [11.633, 11.821, 8.265], [6.039, 6.335, 11.272], [8.142, 6.327, 0.683], [1.245, 3.186, 3.704], [3.123, 2.878, 11.773], [8.914, 11.426, 10.66]]}}, "run_times": ["a learned potential's quench at 0.5 K/ps in LAMMPS, 4 melts to a run, 4 runs (400 atoms): 3,907 to 7,066 s each on 4 vCPUs (AMD EPYC, Intel Xeon).", "a learned potential's quench of 6 small cells in LAMMPS (78 atoms): 296 s on 4 vCPUs (Intel Xeon).", "r²SCAN-D3 relaxation, 6 runs (77 to 83 atoms): 158 to 377 s each on 16 vCPUs (AMD EPYC, Intel Xeon).", "r²SCAN-D3 single point, 6 runs (77 to 83 atoms): 6 to 18 s each on 16 vCPUs (AMD EPYC, Intel Xeon).", "HSE06 single point, 6 runs (77 to 83 atoms): 15 to 34 s each on 16 vCPUs (AMD EPYC, Intel Xeon)."]}